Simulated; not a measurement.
{"material": "amorphous Si₁₆Sb₈Se₇₆", "family": "chalcogenide glasses", "design": {"Ge": 0, "As": 0, "Sb": 8, "Si": 16, "Ga": 0, "chalcogens": {"Se": 100}}, "nominal_atomic_percent": {"Si": 16, "Sb": 8, "Se": 76.0}, "method": "One small cell of this glass. Two learned potentials were used, both NEPs fitted to r²SCAN-D3. The second is the first, fitted further with 1,739 structures of Sb with S, Se or Te. The second quenched this cell from the melt, at the density of its own larger glasses. The first's quench, which is also among the runs, only gave the glass's own record its density. r²SCAN-D3 in the DFT code relaxed the atoms without spin, with the volume held, and HSE06 was run on the result. A gap lies between a cell's highest filled and lowest empty levels at Γ. The gap without tail states leaves about four orbitals per hundred atoms out of each band. The formation energy is from the elements' crystals, with no correction. The quench is many orders of magnitude faster than any real melt's, and the glass has no hydrogen or pores, so a deposited film may be denser or lighter. This composition may crystallise or unmix when it is really melted. The potentials' structures are approximate, which can leave the gaps a little too narrow, and the second's haven't been compared with measurements. No glass with Sb and without Ge was compared with measurements.", "check_against_measurements": "None of these values has been checked against measurements.", "atoms_in_the_cell": {"Sb": 6, "Se": 61, "Si": 13}, "shows_crystalline_order": false, "formation_energy_ev_per_atom": -0.195, "r2scan_gap_ev": null, "r2scan_gap_without_tail_states_ev": 1.703, "hse06_gap_ev": null, "hse06_gap_without_tail_states_ev": 2.303, "relaxation": {"converged": true, "largest_force_left_ev_per_angstrom": 0.041}, "structure_from_the_learned_potential": {"cubic_cell_side_angstrom": 13.6, "positions_angstrom": {"Sb": [[4.753, 6.462, 8.105], [6.608, 2.144, 0.492], [1.595, 8.022, 6.371], [8.843, 8.681, 7.324], [10.568, 12.737, 9.444], [6.94, 3.454, 9.742]], "Se": [[5.451, 4.045, 7.713], [8.426, 6.669, 2.601], [8.72, 8.358, 10.91], [4.483, 10.552, 0.344], [11.244, 7.142, 13.244], [3.636, 6.624, 5.729], [2.498, 5.896, 9.347], [6.252, 10.344, 9.122], [3.018, 9.166, 10.501], [10.857, 13.285, 13.503], [3.043, 11.748, 8.322], [9.789, 1.208, 8.021], [11.999, 10.198, 11.704], [2.558, 0.942, 5.949], [7.031, 13.191, 0.283], [8.16, 4.397, 5.543], [2.174, 10.087, 4.897], [1.032, 0.229, 13.444], [13.506, 0.959, 8.663], [6.871, 7.981, 5.747], [13.311, 10.481, 9.756], [12.198, 1.111, 5.127], [0.777, 5.325, 0.92], [0.837, 3.273, 11.439], [0.743, 10.037, 1.397], [10.4, 7.277, 5.784], [12.247, 9.056, 8.241], [13.592, 7.403, 4.023], [11.77, 0.569, 11.194], [5.334, 8.804, 10.698], [5.151, 13.249, 3.49], [2.481, 3.653, 0.995], [2.127, 7.89, 12.262], [12.043, 7.093, 9.539], [1.197, 3.769, 4.392], [7.632, 11.625, 4.966], [4.727, 10.413, 7.352], [8.713, 2.419, 12.472], [11.561, 4.431, 3.241], [1.861, 13.347, 1.946], [1.759, 12.061, 12.05], [3.886, 0.951, 1.934], [3.02, 3.573, 12.334], [9.499, 10.993, 6.249], [8.926, 5.012, 8.988], [5.919, 0.529, 7.017], [8.323, 12.563, 10.7], [4.703, 3.299, 4.479], [8.02, 2.297, 2.692], [4.048, 12.201, 12.335], [10.211, 13.335, 2.282], [10.085, 5.228, 12.484], [3.386, 7.804, 2.177], [6.284, 5.665, 2.482], [1.753, 4.195, 7.881], [11.888, 4.084, 6.994], [6.423, 5.405, 11.419], [9.849, 9.697, 2.608], [11.382, 11.475, 2.896], [3.472, 1.396, 9.725], [7.749, 10.659, 2.816]], "Si": [[1.506, 2.514, 9.395], [0.089, 5.253, 3.089], [8.442, 6.561, 4.891], [2.663, 9.178, 0.487], [6.804, 3.865, 3.787], [10.987, 8.198, 11.25], [8.574, 6.078, 10.975], [1.599, 8.824, 3.115], [12.611, 3.35, 4.953], [8.815, 0.144, 12.582], [11.846, 1.822, 7.287], [4.701, 1.113, 5.168], [3.773, 0.244, 7.764]]}}, "structure_relaxed_by_dft": {"cubic_cell_side_angstrom": 13.6, "positions_angstrom": {"Sb": [[4.69, 6.665, 7.837], [6.8, 2.028, 0.577], [1.21, 7.2, 6.229], [8.645, 8.647, 7.393], [10.516, 12.901, 9.241], [7.179, 3.723, 9.97]], "Se": [[5.47, 4.253, 8.089], [8.582, 6.491, 2.694], [9.005, 8.426, 11.358], [4.603, 10.788, 0.523], [11.468, 7.38, 0.166], [3.532, 6.497, 5.431], [2.224, 6.075, 8.863], [6.049, 10.253, 8.889], [3.026, 9.052, 10.565], [10.949, 13.153, 0.201], [2.869, 11.678, 8.339], [9.812, 1.353, 7.719], [11.976, 10.554, 11.661], [2.484, 0.952, 5.837], [7.26, 13.184, 0.096], [8.479, 4.204, 5.612], [1.425, 9.753, 5.329], [1.053, 0.411, 13.228], [13.531, 0.928, 8.31], [6.884, 7.683, 5.765], [13.561, 10.351, 9.89], [12.287, 1.113, 4.853], [0.707, 5.631, 0.551], [0.556, 3.424, 10.999], [0.83, 10.173, 1.495], [10.448, 7.296, 6.008], [12.398, 8.79, 8.58], [13.382, 7.308, 3.692], [11.388, 0.7, 11.178], [5.412, 8.617, 10.478], [4.944, 13.311, 3.267], [2.478, 3.977, 0.421], [2.486, 7.899, 12.51], [12.399, 7.055, 10.172], [1.212, 3.841, 3.929], [7.007, 11.18, 4.814], [4.341, 10.203, 7.244], [8.826, 2.501, 12.606], [11.503, 4.311, 2.875], [1.314, 0.21, 1.913], [1.788, 12.021, 12.182], [3.445, 1.19, 2.15], [2.665, 4.316, 11.753], [8.797, 11.059, 6.23], [9.292, 5.142, 9.421], [5.74, 0.266, 7.008], [8.321, 12.717, 10.579], [4.924, 3.252, 4.676], [8.173, 2.074, 2.81], [4.106, 12.219, 12.261], [10.256, 12.997, 2.511], [10.462, 5.357, 12.949], [3.477, 8.098, 2.457], [6.433, 5.513, 2.729], [1.98, 4.096, 7.519], [12.038, 4.12, 6.641], [6.715, 5.498, 11.863], [9.809, 9.407, 3.133], [11.484, 11.298, 3.347], [3.207, 1.266, 9.681], [7.957, 10.516, 2.606]], "Si": [[1.38, 2.521, 9.091], [13.572, 5.225, 2.649], [8.64, 6.387, 4.993], [2.829, 9.381, 0.661], [7.041, 3.65, 3.924], [11.27, 8.349, 11.715], [8.863, 6.138, 11.425], [1.475, 8.874, 3.235], [12.654, 3.316, 4.585], [9.248, 0.227, 12.402], [11.876, 1.882, 6.984], [4.664, 1.031, 5.112], [3.568, 0.182, 7.694]]}}, "notes_on_the_results": {"why_null": "Values of r2scan_gap_ev and hse06_gap_ev that aren't known to be sound are left out."}, "run_times": ["the first learned potential's quench at 0.5 K/ps in LAMMPS, 4 melts to a run, 4 runs (400 atoms): 4,606 to 7,024 s each on 4 vCPUs (AMD EPYC).", "the second learned potential's quench at 0.5 K/ps in LAMMPS, 16 melts to a run: 7,184 s on 16 vCPUs (AMD EPYC).", "the second learned potential's quench of small cells in LAMMPS, 6 cells to a run: 99 s on 8 vCPUs (Intel Xeon).", "r²SCAN-D3 relaxation of the atoms in the DFT code, 6 cells to a run: 476 s on 16 vCPUs (Intel Xeon).", "HSE06 single point, 6 cells to a run: 256 s on 16 vCPUs (Intel Xeon).", "r²SCAN-D3 single point, 6 cells to a run: 144 s on 16 vCPUs (Intel Xeon)."]}